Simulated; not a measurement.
{"subject": "Segregation of C to the Σ19 (331)[1-10] symmetric tilt boundary of Cu (fcc)", "series": ["Guests at the Σ19 (331)[1-10] symmetric tilt boundary of Cu (fcc), in which the guest changes", "C at the grain boundaries of Cu (fcc), in which the boundary changes", "C at the Σ19 (331)[1-10] symmetric tilt boundary of fcc metals, in which the host changes"], "method": "Plane-wave PAW r²SCAN, at a cutoff of 450 eV, with no spin–orbit coupling, zero-point energy or entropy. The periodic cell has 224 sites and one guest for every 1.11 nm² of the boundary, 10.1 Å from its images. Its size is fixed, and its second boundary, whose atoms are held, is 11.7 Å away. The learned potential PET-MAD proposed forms at the boundary from 66 starts. r²SCAN relaxed 7 of those forms, mostly the likeliest to be lowest. The perfect crystal, in a cell of 108 sites, was searched likewise. The starts had the guest both on sites and in holes, and an atom that it replaces goes to the perfect crystal. A guest beside a vacancy wasn't tried, and a large one may lie lower there. Relaxations ran to 0.015 eV/Å, looser than the program's default, on 4 k-points with a Gaussian smearing of 0.25 eV. Each energy is a single point on 24 k-points, at a smearing of 0.15 eV, with a search for lower electronic states, extrapolated to no smearing. In those the program solves a few k-points and interpolates to the rest, which isn't its default, and the search's trials take a coarser mesh. The other cells' meshes are about as dense. The other methods are such single points on r²SCAN's lowest structures, scaled to their own volume of Cu: PBEsol (390 eV, lengths × 0.9964) and RPBE (390 eV, lengths × 1.0269). Neighbours are an element's atoms up to 1.25 times as far as its nearest. A segregation energy is a form's energy less that of the guest's lowest form in the perfect crystal, so a negative one means that the boundary binds it. Whether the guest would dissolve or precipitate isn't tested.", "known_errors": "In our tests on 14 cases in metals, twice the area moved the lowest segregation energy by 0.04 eV on average (6% of the mean size, and at most 0.20 eV), and the change in the work of separation by 0.05 eV on average (5% of the mean size, and at most 0.39 eV). Harder searches on other potentials found a form over 0.05 eV lower, in the bulk or at the boundary, in none of 40 random cases, and on the faces in 1 of 40.", "lab_check": "This sort missed its lab check, of segregation energies in metals. Differences between guests' enthalpies in one metal were off by 0.43 eV, or 139% of their measured size. The median of three of our higher-energy boundaries stood for a polycrystal. Ours is the lowest site's energy at 0 K, while a measurement is made hot, and averages over many sites.", "clean_boundary": {"method": "r²SCAN", "crystal": "fcc", "sigma": 19, "disorientation_deg": 26.53, "energy_J_m2": 0.893, "excess_volume_A": 0.22, "work_of_separation_J_m2": 2.73, "roomiest_hole_radius_A": 2.01, "roomiest_hole_radius_in_the_bulk_A": 1.79, "repeat_in_coincidence_cells": 2, "found_by": "A search of 4,883 trials on interatomic potentials, ranked by the learned PET-MAD, varied the grains' slide, the boundary's number of atoms and its repeat, at the crystal's composition. r²SCAN relaxed the lowest candidates, and this is the lowest of those that ended soundly, or the simplest that ties with it. Another form lies within 3% of its energy."}, "in_the_perfect_crystal": [{"form": "interstitial", "r²SCAN": {"nearest_site_of_the_clean_cell_A": 1.79, "guest_to_neighbours_A": {"Cu": [1.9, 1.9, 1.91, 1.91, 1.91, 1.91]}, "guest_Voronoi_volume_A3": 6.9, "largest_move_of_the_host_A": 0.12, "guest_Bader_charge_e": -1.01}}, {"form": "off its site, with one Cu site left empty 1.6 Å away", "r²SCAN": {"site_without_the_guest": {"neighbours": "12 Cu at a mean 2.53 Å", "Voronoi_volume_A3": 11.4}, "guest_off_that_site_A": 1.55, "guest_to_neighbours_A": {"Cu": [1.89, 1.89, 1.89, 1.89, 2.04]}, "guest_Voronoi_volume_A3": 9.7, "largest_move_of_the_host_A": 0.09, "guest_Bader_charge_e": -0.89, "above_the_lowest_eV": 1.0}}], "at_the_boundary": [{"form": "interstitial, on the plane", "such_places_per_nm2": 7.18, "r²SCAN": {"nearest_site_of_the_clean_cell_A": 1.94, "guest_to_neighbours_A": {"Cu": [2.03, 2.07, 2.08, 2.12, 2.13, 2.14, 2.14, 2.15]}, "guest_Voronoi_volume_A3": 8.0, "largest_move_of_the_host_A": 0.1, "guest_Bader_charge_e": -1.03, "segregation_energy_eV": -0.95}}, {"form": "interstitial, on the plane", "such_places_per_nm2": 7.18, "r²SCAN": {"nearest_site_of_the_clean_cell_A": 1.57, "guest_to_neighbours_A": {"Cu": [1.92, 1.95, 2.0, 2.12, 2.12, 2.2, 2.2]}, "guest_Voronoi_volume_A3": 8.7, "largest_move_of_the_host_A": 0.35, "guest_Bader_charge_e": -0.96, "segregation_energy_eV": -0.58}}, {"form": "interstitial, 0.6 Å from the plane", "such_places_per_nm2": 7.18, "r²SCAN": {"nearest_site_of_the_clean_cell_A": 1.74, "guest_to_neighbours_A": {"Cu": [1.91, 1.91, 1.92, 1.93, 1.93, 1.97]}, "guest_Voronoi_volume_A3": 7.3, "largest_move_of_the_host_A": 0.18, "guest_Bader_charge_e": -0.99, "segregation_energy_eV": -0.37}}, {"form": "interstitial, 3.5 Å from the plane", "such_places_per_nm2": 7.18, "r²SCAN": {"nearest_site_of_the_clean_cell_A": 1.75, "guest_to_neighbours_A": {"Cu": [1.91, 1.91, 1.94, 1.94, 1.95, 1.95]}, "guest_Voronoi_volume_A3": 7.3, "largest_move_of_the_host_A": 0.17, "guest_Bader_charge_e": -1.01, "segregation_energy_eV": -0.3}}, {"form": "interstitial, 2.8 Å from the plane", "such_places_per_nm2": 7.18, "r²SCAN": {"nearest_site_of_the_clean_cell_A": 1.69, "guest_to_neighbours_A": {"Cu": [1.91, 1.92, 1.92, 1.94, 1.94, 1.95]}, "guest_Voronoi_volume_A3": 7.2, "largest_move_of_the_host_A": 0.26, "guest_Bader_charge_e": -1.0, "segregation_energy_eV": -0.26}}, {"form": "near a site of Cu, whose atom it has pushed into a hole, 1.1 Å from the plane", "such_places_per_nm2": 7.18, "r²SCAN": {"site_without_the_guest": {"neighbours": "11 Cu at a mean 2.56 Å", "Voronoi_volume_A3": 12.4}, "guest_off_that_site_A": 1.04, "guest_to_neighbours_A": {"Cu": [1.93, 1.94, 1.94, 2.09, 2.1, 2.1, 2.1]}, "guest_Voronoi_volume_A3": 7.7, "largest_move_of_the_host_but_for_the_pushed_atom_A": 1.27, "guest_Bader_charge_e": -1.0, "segregation_energy_eV": -0.18}}], "lowest_form": {"segregation_energy_eV": {"r²SCAN": -0.95, "PBEsol": -0.98, "RPBE": -0.63}, "agreement": "The methods agree on the sign. In r²SCAN, PBEsol and RPBE the boundary binds the guest. They span 0.35 eV, or 36% of the largest."}, "cohesion": {"method": "The cell is parted at the weakest cut that was found for the clean boundary (others may be as weak) by 13 Å of vacuum, with a dipole correction, and relaxed. The change in the work of separation is the guest's energy on the faces less that in its lowest form at the boundary (Rice and Wang's measure), so a positive one strengthens it and a negative one embrittles it. This is ideal brittle parting, with no plasticity, and it matters only as far as the guest gathers there. r²SCAN relaxed 5 of the potential's forms on the faces.", "lab_check": "This sort passed its lab check, of the sign of a guest's effect on cohesion in metals. Most of those measurements are loose, and the size of the change is unchecked.", "with_the_guest_in_its_lowest_form_on_or_just_under_either_face": {"form": "added, 0.1 Å beyond the outermost plane of a face", "r²SCAN": {"guest_to_neighbours_A": {"Cu": [1.93, 1.98, 1.98, 1.99, 1.99]}, "largest_move_of_the_host_A": 0.36, "guest_Bader_charge_e": -0.92, "change_in_work_function_eV": 0.12, "segregation_energy_eV": -0.63}, "change_in_work_of_separation_eV_per_guest": {"r²SCAN": 0.31, "PBEsol": 0.37, "RPBE": 0.21}, "at_this_coverage": {"r²SCAN": {"J_m2": 0.04, "percent_of_the_clean_work": 1.6}}, "agreement": "The methods agree on the sign. In r²SCAN, PBEsol and RPBE it raises the work of separation of the boundary. They span 0.16 eV, or 43% of the largest."}, "with_the_guest_left_where_that_cut_finds_it": "the same form"}, "structure": {"about": "The lowest form at the boundary, relaxed in r²SCAN, in Å, from the guest outwards. The boundary is normal to z.", "cell": [[10.113, 0.0, 0.0], [5.057, 11.021, 0.0], [0.0, 0.0, 23.415]], "atoms": "C 0.00 0.00 0.00; Cu 0.00 -0.46 1.98; Cu 1.27 -0.15 -1.63; Cu -1.28 -0.15 -1.63; Cu 0.00 1.87 -1.00; Cu 1.26 -1.71 0.20; Cu -1.26 -1.71 0.20; Cu -1.28 1.39 1.01; Cu 1.28 1.39 1.02; Cu 0.00 -2.33 -2.26; Cu -2.57 -0.45 1.96; Cu 2.57 -0.45 1.96; Cu 2.56 1.89 -0.99; Cu -2.56 1.89 -1.00; Cu 0.00 1.18 -3.39; Cu 0.00 -3.64 1.23; Cu -1.27 1.14 3.48; Cu 1.27 1.14 3.48; Cu -1.27 -2.34 2.87; Cu 1.27 -2.34 2.87; Cu -1.27 3.73 0.09; Cu 1.26 3.74 0.09; Cu 0.00 3.18 2.42; Cu 2.53 -2.30 -2.20; Cu -2.54 -2.30 -2.20; Cu 3.79 -0.16 -1.62; Cu -3.80 -0.16 -1.62; Cu -3.79 -1.75 0.17; Cu 3.80 -1.75 0.17; Cu -3.80 1.46 1.05; Cu 3.80 1.46 1.05; Cu 1.26 -4.00 -0.80; Cu -1.27 -4.00 -0.81; Cu 1.27 -0.91 -4.01; Cu -1.27 -0.91 -4.01; Cu 1.26 3.21 -2.60; Cu -1.26 3.21 -2.60; Cu 2.53 1.18 -3.37; Cu -2.53 1.18 -3.37; Cu 0.00 -0.87 4.43; Cu 2.52 -3.63 1.22; Cu -2.52 -3.64 1.22; Cu -2.52 3.17 2.41; Cu 2.52 3.18 2.41; Cu -2.53 -0.87 4.43; Cu 2.53 -0.87 4.43; Cu 3.80 1.14 3.47; Cu -3.80 1.14 3.47; Cu -3.80 -2.34 2.86; Cu 3.80 -2.34 2.86; Cu 0.00 5.07 -1.62; Cu 3.79 3.76 0.09; Cu -5.06 -0.45 1.90; Cu 5.05 1.87 -0.98; Cu 1.27 -4.38 -3.22; Cu -1.27 -4.38 -3.22; Cu 3.79 -0.91 -4.00; Cu -3.80 -0.91 -4.00; Cu -3.80 -4.03 -0.80; Cu 3.80 3.22 -2.60; Cu 0.00 -2.93 -4.80; Cu 0.00 -4.36 3.62; Cu 0.00 2.57 5.05; Cu 0.00 0.58 -5.75; Cu 1.26 5.34 1.86; Cu -1.27 5.35 1.85; Cu 1.26 2.65 -5.03; Cu -1.27 2.65 -5.03; Cu 2.53 5.08 -1.62; Cu -2.53 5.08 -1.63; Cu -5.06 -2.30 -2.20; Cu -1.27 0.57 5.99; Cu 1.26 0.57 5.99; Cu 1.26 -2.89 5.29; Cu -1.27 -2.89 5.29; Cu 2.53 -2.93 -4.80; Cu -2.53 -2.93 -4.80; Cu 5.06 1.18 -3.36; Cu 2.53 -4.36 3.61; Cu -2.53 -4.36 3.61; Cu -2.53 2.57 5.05; Cu 2.53 2.57 5.06; Cu 0.00 4.66 -4.16; Cu 2.53 0.58 -5.74; Cu -2.53 0.58 -5.74; Cu -1.26 4.57 4.23; Cu 1.26 4.57 4.23; Cu -5.06 -3.65 1.23; Cu 5.06 3.21 2.44; Cu -3.80 -4.38 -3.21; Cu 1.26 -1.49 -6.44; Cu -1.27 -1.49 -6.44; Cu 2.53 4.66 -4.16; Cu -2.53 4.66 -4.16; Cu -5.06 -0.87 4.42; Cu 3.79 5.35 1.87; Cu 3.79 2.64 -5.03; Cu -3.79 2.64 -5.03; Cu 0.00 -1.44 6.92; Cu 3.79 0.57 5.99; Cu -3.79 0.57 5.98; Cu -3.79 -2.89 5.28; Cu 3.79 4.57 4.24; Cu 6.31 3.76 0.09; Cu 5.05 5.10 -1.62; Cu -2.53 -1.44 6.92; Cu 2.53 -1.44 6.92; Cu -6.33 -4.03 -0.80; Cu 6.31 3.22 -2.60; Cu -5.06 -2.93 -4.79; Cu -5.06 -4.36 3.61; Cu 5.06 2.57 5.05; Cu 3.79 -1.48 -6.44; Cu -3.79 -1.48 -6.44; Cu 5.06 0.58 -5.73; Cu 1.26 -4.93 -5.73; Cu -1.27 -4.93 -5.73; Cu 0.00 -4.95 5.98; Cu 0.00 2.00 7.55; Cu 0.00 4.08 -6.67; Cu 1.26 2.07 -7.47; Cu -1.27 2.07 -7.47; Cu -1.27 4.02 6.69; Cu 1.26 4.02 6.69; Cu 5.06 4.66 -4.17; Cu 0.00 -3.50 -7.30; Cu 0.00 -0.02 -8.10; Cu 2.53 -4.95 5.98; Cu -2.53 -4.95 5.98; Cu -2.53 2.00 7.55; Cu 2.53 2.00 7.56; Cu 2.53 4.09 -6.67; Cu -2.53 4.09 -6.67; Cu -6.32 -4.38 -3.21; Cu -3.80 -4.93 -5.73; Cu 2.53 -3.50 -7.30; Cu -2.53 -3.50 -7.30; Cu 6.32 5.35 1.86; Cu 2.53 -0.02 -8.10; Cu -2.53 -0.02 -8.10; Cu 1.26 -3.45 7.72; Cu -1.27 -3.45 7.72; Cu 1.26 0.01 8.50; Cu -1.26 0.01 8.50; Cu 3.79 2.07 -7.47; Cu -3.80 2.07 -7.47; Cu 3.79 4.02 6.69; Cu -5.06 -1.44 6.92; Cu -6.32 -2.89 5.28; Cu 6.33 4.57 4.24; Cu 1.26 -2.05 -8.87; Cu -1.27 -2.05 -8.87; Cu -5.06 -4.95 5.98; Cu -3.79 -3.45 7.72; Cu 3.79 0.01 8.50; Cu -3.79 0.01 8.50; Cu 5.06 2.00 7.55; Cu 5.05 4.09 -6.67; Cu -5.06 -3.50 -7.30; Cu -5.06 -0.02 -8.10; Cu 0.00 -2.06 9.52; Cu -1.26 3.46 9.12; Cu 1.26 3.46 9.12; Cu -6.32 -4.93 -5.73; Cu 3.79 -2.04 -8.87; Cu -3.79 -2.04 -8.87; Cu 0.00 3.46 -9.27; Cu 0.00 5.49 8.35; Cu 1.26 -5.50 -8.25; Cu -1.27 -5.50 -8.25; Cu 1.26 1.31 -9.85; Cu -1.27 1.31 -9.85; Cu 6.32 4.02 6.69; Cu 2.53 -2.06 9.52; Cu -2.53 -2.06 9.52; Cu 0.00 1.59 10.07; Cu -2.53 3.46 -9.27; Cu 2.53 3.45 -9.27; Cu 2.53 5.48 8.35; Cu -2.53 5.49 8.35; Cu 3.79 3.46 9.12; Cu 2.53 1.59 10.07; Cu -2.53 1.59 10.07; Cu 0.00 -0.72 -10.48; Cu -6.32 -3.45 7.72; Cu 0.00 -3.93 -9.82; Cu -3.80 -5.50 -8.25; Cu 3.79 1.31 -9.85; Cu -3.79 1.31 -9.85; Cu 2.53 -0.72 -10.48; Cu -2.53 -0.72 -10.48; Cu 2.53 -3.93 -9.82; Cu -2.53 -3.93 -9.82; Cu -5.06 -2.06 9.52; Cu 1.26 -0.32 10.91; Cu -1.27 -0.32 10.91; Cu 1.26 -4.20 10.10; Cu -1.26 -4.20 10.10; Cu 5.06 3.45 -9.28; Cu 5.06 5.48 8.35; Cu 5.06 1.59 10.07; Cu 3.79 -0.32 10.91; Cu -3.79 -0.32 10.91; Cu -3.79 -4.20 10.10; Cu 6.32 3.46 9.12; Cu -5.06 -0.72 -10.48; Cu -5.06 -3.93 -9.82; Cu 0.00 4.79 10.73; Cu -6.32 -5.50 -8.24; Cu 1.26 -2.61 -11.54; Cu -1.26 -2.61 -11.54; Cu 1.26 5.19 -10.66; Cu -1.27 5.19 -10.66; Cu 2.53 4.79 10.73; Cu -2.53 4.79 10.73; Cu 1.26 2.90 -11.62; Cu -1.27 2.90 -11.62; Cu 3.79 -2.61 -11.54; Cu -3.79 -2.61 -11.54; Cu 3.79 5.19 -10.66; Cu 3.79 2.90 -11.62; Cu -6.32 -4.20 10.10; Cu 5.06 4.79 10.73; Cu 6.32 5.19 -10.66; Cu 6.32 2.90 -11.62"}, "run_times": ["relaxations with the learned potential PET-MAD, which propose the guest's sites, 4 runs (108 to 224 atoms): 87 to 570 s each on 16 vCPUs (AMD EPYC, Intel Xeon).", "r²SCAN relaxation, 3 runs (108 to 109 atoms): 95 to 179 s each on 8 vCPUs (AMD EPYC).", "r²SCAN single point, with a search for lower electronic states, in the DFT code (108 atoms): 354 s on 16 vCPUs (AMD EPYC).", "r²SCAN single point, with a search for lower electronic states, in the DFT code, 2 runs (109 to 225 atoms): 40 to 107 s each on one H100.", "r²SCAN single point, with a search for lower electronic states, in the DFT code, 2 runs (108 to 224 atoms): 35 to 93 s each on one H200.", "PBEsol stresses of the perfect crystal, for its lattice, in the DFT code (1 atoms): 4 s on 16 vCPUs (AMD EPYC).", "PBEsol single point, with a search for lower electronic states, in the DFT code, 2 runs (108 to 109 atoms): 428 to 594 s each on 8 vCPUs (AMD EPYC).", "RPBE stresses of the perfect crystal, for its lattice, in the DFT code (1 atoms): 5 s on 16 vCPUs (AMD EPYC).", "RPBE single point, with a search for lower electronic states, in the DFT code, 2 runs (108 to 109 atoms): 426 to 596 s each on 8 vCPUs (AMD EPYC).", "r²SCAN relaxation, 11 runs (224 to 225 atoms): 172 to 551 s each on 16 vCPUs (AMD EPYC, AMD EPYC 9755, Intel Xeon).", "r²SCAN single point, with a search for lower electronic states, in the DFT code, 7 runs (224 to 225 atoms): 843 to 2,232 s each on 32 vCPUs (AMD EPYC, AMD EPYC 9755, Intel Xeon).", "PBEsol single point, with a search for lower electronic states, in the DFT code, 4 runs (224 to 225 atoms): 37 to 51 s each on one H100.", "RPBE single point, with a search for lower electronic states, in the DFT code, 4 runs (224 to 225 atoms): 45 to 56 s each on one H100.", "r²SCAN relaxation, 7 runs (224 to 225 atoms): 16 to 29 s each on one H100.", "r²SCAN relaxation (223 atoms): 434 s on 32 vCPUs (AMD EPYC 9755)."]}